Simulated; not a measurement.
{"material": "R3m MoS₂(0001) on F-43m BP(111)B", "family": "junctions of semiconductors and insulators", "design": {"substrate": "BP", "film": "MoS2 R3m", "fit": 1}, "method": "One abrupt interface between two stoichiometric slabs in vacuum, at 0 K, with the film strained to the substrate. Indices are on the axes of each space group's standard setting. Each crystal was relaxed beforehand in r²SCAN+rVV10 in VASP. The learned potential PET-MAD ranked its faces and endings, and with D3 chose the arrangement, and but for magnetic metals and some other magnets set the film's thinning and inner displacements and each slab's far face, which DFT holds as they are. r²SCAN+rVV10 in our DFT code (PAW, 480 eV, dipole correction) relaxed up to 6 Å on each side of the interface, and the same atoms of each slab alone, for up to three pairs of endings. The values are those of the pair with the highest work of separation less the cost of its two cuts, which is the potential's less what the bare slabs gain in DFT. Band edges are those of the unstrained bulk crystals in HSE06, plus any spin–orbit shift from r²SCAN in VASP, lined up by the atoms' potentials in each slab's middle, and followed to the interface along any field there.", "check_against_measurements": {"summary": "The valence offsets were compared with published measurements on 103 pairs, whatever face was measured, and the conduction offsets on 40, many of them derived from measured gaps. They were 0.91 and 0.93 eV off (root mean square). Half of the valence offsets were within 0.38 eV, but 19 missed by over 1 eV, and the worst by 3.9 eV. Sorted afterwards, those with a face that is said to be made neutral by a partly filled plane, or with a warning of a field, did no better than predicting no change, and those with a gap of over 6 eV were about 1.2 eV off. The work and the dipole are unchecked. About a fifth of the library was added after this comparison: most of its magnets, ordered alloys and semimetals, every crystal of over 24 atoms, and those with Pr, Nd or a noble gas.", "properties": {"valence offset": {"bar": "missed, with a mean error in a change of 0.92 eV, against a bar of 0.35 and 1.76 for predicting no change", "least_change_taken_as_resolved": "0.95 eV"}, "conduction offset": {"bar": "missed, with a mean error in a change of 0.70 eV, against a bar of 0.35 and 1.42 for predicting no change", "least_change_taken_as_resolved": "0.95 eV"}}}, "known_limit": "Our DFT code often warns that a k-mesh, which is shifted off Γ, lacks the crystal's symmetry. For 107 bulk crystals with that warning, the HSE06 gaps were within 0.1 eV of VASP's. Its effect on the slabs is untested.", "warnings": ["Nothing tests how far the two crystals would react in time, or whether this interface could be grown. Other faces, endings or oxygen contents can give very different values."], "caution": "Some of these results are doubtful; see the notes after them.", "substrate": {"formula": "BP", "space_group": "F-43m", "lattice_lengths_A": [4.527, 4.527, 4.527], "face": "(111)B", "cells_in_the_ending": 4, "outer_planes_before_relaxing": "B, P₄ at 2.0 Å, B₄ at 2.6 Å", "on_the_relaxed_bare_face": "each element's outermost atom lies at a depth of 0.0 Å for B and 0.6 Å for P", "hse06_gap_eV": 1.95, "r2scan_rvv10_gap_without_spin_orbit_coupling_eV": 1.38, "spin_orbit_coupling_included": false, "bare_ionisation_energy_eV": 5.72, "bare_electron_affinity_eV": 3.77}, "film": {"formula": "MoS2", "space_group": "R3m", "lattice_lengths_A": [3.178, 3.178, 18.608], "face": "(0001)", "cells_in_the_ending": 1, "outer_planes_before_relaxing": "S, Mo at 1.6 Å", "on_the_relaxed_bare_face": "each element's outermost atom lies at a depth of 0.0 Å for S and 1.5 Å for Mo", "note": "The lattice lengths are the unstrained crystal's, and the bare levels the strained film's.", "hse06_gap_eV": 1.41, "r2scan_rvv10_gap_without_spin_orbit_coupling_eV": 1.02, "spin_orbit_coupling_included": true, "bare_ionisation_energy_eV": 5.77, "bare_electron_affinity_eV": 4.36}, "fit": "4 cells of MoS₂(0001) on 4 of BP(111)B, with [11-20] along [10-1], in 35.5 Å² and 120 atoms; the film is strained by +0.7% and +0.7% in the plane and +0.0% along its normal", "values": {"valence_offset_eV": -0.45, "conduction_offset_eV": -0.99, "work_of_separation_J_per_m2": 0.53, "shortest_distance_across_A": 1.97, "interface_dipole_eV": -0.4, "alignment": "staggered (type II), with the lower conduction edge in MoS₂ and the higher valence edge in BP"}, "standard_errors": {"valence_offset_eV": 0.07, "conduction_offset_eV": 0.07, "interface_dipole_eV": 0.07}, "definitions": {"valence_offset_eV": "The film's valence edge less the substrate's.", "conduction_offset_eV": "The film's conduction edge less the substrate's.", "work_of_separation_J_per_m2": "The energy to part the interface into two relaxed slabs, with the film still strained.", "shortest_distance_across_A": "The shortest distance between an atom of the substrate and one of the film.", "interface_dipole_eV": "How far joining raises the film's levels against the substrate's, from where a common vacuum level puts them.", "standard_errors": "Rough allowances for tied endings, a field in a slab, charge in r²SCAN's bands or a semimetal's gap on the k-mesh. They aren't statistical, and leave out the method's own error."}, "search": ["the learned potential PET-MAD, with D3's dispersion, relaxed 32 placings of 2 pairs of endings, and has a work of separation of 0.57 J/m² for this one", "BP(111)B is made neutral by a partly filled outer plane, and ends, before relaxing and in 4 cells of its face, in B, P₄ at 2.0 Å, B₄ at 2.6 Å", "MoS₂ ends, before relaxing and in one cell of its face, in S, Mo at 1.6 Å"], "other_endings": ["in the same DFT with BP ending in P₃, B₄ at 0.7 Å, P₄ at 2.6 Å, which ranks 0.06 J/m² behind: valence offset +0.53 eV, conduction offset −0.01 eV, dipole −0.14 eV and work of separation 0.45 J/m², with a bare ionisation energy of 6.45 eV for BP and S–P nearest across (its joined cell's furthest atom, of S, moved 1.84 Å; less sure, for states deep in a bare slab's gap and a rearranged joined cell)"], "bonding": "shortest distance across 1.97 Å (S–B, the film's atom first); contacts within 1.17 times their covalent radii and 0.7 Å of both atoms' shortest: S–B 2.8 per nm² at 1.97 Å", "structure": {"cell_A": [[6.402, 0.0, 0.0], [-3.201, 5.544, 0.0], [0.0, 0.0, 60.48]], "symbols": "B B B P P P P B B B B P P P P B B B B P P P P B B B B P P P P B B B B P P P P B B B B P P P P B B B B P P P P B B B B P P P P B B B B P P P P B S Mo S S Mo S S Mo S S Mo S S Mo S S Mo S S Mo S S Mo S S Mo S S Mo S S Mo S S Mo S S Mo S S Mo S S Mo S S Mo S", "substrate_atoms": 72, "positions_from_the_learned_potential_A": [[-1.55, 2.75, 7.4], [0.0, 0.06, 7.4], [1.55, 2.75, 7.4], [1.67, 0.9, 7.58], [-0.0, 3.78, 7.58], [4.74, 0.89, 7.58], [3.2, 3.7, 7.63], [0.0, 3.71, 9.62], [1.61, 0.92, 9.62], [3.2, 3.7, 9.67], [4.8, 0.92, 9.62], [3.2, 1.84, 10.28], [1.6, 4.63, 10.28], [0.0, 1.85, 10.26], [-1.59, 4.62, 10.28], [1.6, 4.62, 12.24], [3.2, 1.85, 12.24], [-1.6, 4.62, 12.24], [0.0, 1.85, 12.24], [-1.6, 2.77, 12.89], [-0.0, 0.0, 12.89], [1.6, 2.77, 12.89], [3.2, 0.0, 12.89], [0.0, 0.0, 14.85], [4.8, 2.77, 14.85], [3.2, 0.0, 14.85], [1.6, 2.77, 14.85], [0.0, 3.7, 15.5], [1.6, 0.92, 15.5], [3.2, 3.7, 15.5], [4.8, 0.92, 15.5], [1.6, 0.92, 17.46], [-0.0, 3.7, 17.46], [4.8, 0.92, 17.46], [3.2, 3.7, 17.46], [1.6, 4.62, 18.12], [3.2, 1.85, 18.12], [-1.6, 4.62, 18.12], [0.0, 1.85, 18.12], [3.2, 1.85, 20.08], [1.6, 4.62, 20.08], [-0.0, 1.85, 20.08], [-1.6, 4.62, 20.08], [0.0, 0.0, 20.73], [4.8, 2.77, 20.73], [3.2, 0.0, 20.73], [1.6, 2.77, 20.73], [-1.6, 2.77, 22.69], [-0.0, 0.0, 22.69], [1.6, 2.77, 22.69], [3.2, 0.0, 22.69], [1.6, 0.92, 23.34], [-0.0, 3.7, 23.34], [4.8, 0.92, 23.34], [3.2, 3.7, 23.34], [-0.0, 3.71, 25.3], [1.61, 0.91, 25.3], [3.2, 3.69, 25.33], [4.78, 0.91, 25.3], [3.2, 1.85, 26.01], [1.6, 4.62, 26.01], [-0.01, 1.85, 25.8], [-1.6, 4.62, 26.01], [1.54, 4.64, 28.03], [3.19, 1.78, 28.03], [-1.56, 4.64, 28.03], [-0.01, 1.84, 27.64], [-1.52, 2.71, 28.58], [-0.01, 0.1, 28.58], [1.5, 2.71, 28.58], [-0.01, 5.54, 28.73], [-0.01, 1.84, 29.65], [-0.01, 5.54, 53.08], [1.59, 4.62, 51.53], [-0.01, 5.54, 49.98], [3.19, 1.84, 46.95], [4.79, 0.91, 45.4], [3.19, 1.84, 43.85], [4.79, 0.91, 40.75], [-0.01, 5.53, 39.2], [4.79, 0.91, 37.65], [-1.61, 4.63, 34.69], [-0.02, 3.72, 33.12], [-1.63, 4.62, 31.58], [3.19, 5.54, 53.08], [-1.61, 4.62, 51.53], [3.19, 5.54, 49.98], [-0.01, 1.84, 46.95], [1.59, 0.91, 45.4], [-0.01, 1.84, 43.85], [1.59, 0.91, 40.75], [3.19, 5.53, 39.2], [1.59, 0.91, 37.65], [1.58, 4.63, 34.69], [3.19, 3.7, 33.15], [1.59, 4.62, 31.58], [1.59, 2.77, 53.08], [3.19, 1.85, 51.53], [1.59, 2.77, 49.98], [1.59, 4.61, 46.95], [3.19, 3.69, 45.4], [1.59, 4.61, 43.85], [3.19, 3.69, 40.75], [1.59, 2.76, 39.2], [3.19, 3.69, 37.65], [-0.01, 1.85, 34.65], [1.61, 0.91, 33.12], [-0.01, 1.85, 31.59], [4.79, 2.77, 53.08], [-0.01, 1.85, 51.53], [4.79, 2.77, 49.98], [-1.61, 4.61, 46.95], [-0.01, 3.69, 45.4], [-1.61, 4.61, 43.85], [-0.01, 3.69, 40.75], [4.79, 2.76, 39.2], [-0.01, 3.69, 37.65], [3.19, 1.84, 34.69], [4.76, 0.92, 33.12], [3.19, 1.86, 31.58]], "relaxed_positions_A": [[-1.55, 2.75, 7.4], [0.0, 0.06, 7.4], [1.55, 2.75, 7.4], [1.67, 0.9, 7.58], [-0.0, 3.78, 7.58], [4.74, 0.89, 7.58], [3.2, 3.7, 7.63], [0.0, 3.71, 9.62], [1.61, 0.92, 9.62], [3.2, 3.7, 9.67], [4.8, 0.92, 9.62], [3.2, 1.84, 10.28], [1.6, 4.63, 10.28], [0.0, 1.85, 10.26], [-1.59, 4.62, 10.28], [1.6, 4.62, 12.24], [3.2, 1.85, 12.24], [-1.6, 4.62, 12.24], [0.0, 1.85, 12.24], [-1.6, 2.77, 12.89], [0.0, 0.0, 12.89], [1.6, 2.77, 12.89], [3.2, 0.0, 12.89], [0.0, 0.0, 14.85], [4.8, 2.77, 14.85], [3.2, 0.0, 14.85], [1.6, 2.77, 14.85], [0.0, 3.7, 15.5], [1.6, 0.92, 15.5], [3.2, 3.7, 15.5], [4.8, 0.92, 15.5], [1.6, 0.92, 17.46], [0.0, 3.7, 17.46], [4.8, 0.92, 17.46], [3.2, 3.7, 17.46], [1.6, 4.62, 18.12], [3.2, 1.85, 18.12], [-1.6, 4.62, 18.12], [0.0, 1.85, 18.12], [3.2, 1.85, 20.08], [1.6, 4.62, 20.08], [0.0, 1.85, 20.08], [-1.6, 4.62, 20.08], [0.0, 0.0, 20.73], [4.8, 2.77, 20.73], [3.2, 0.0, 20.73], [1.6, 2.77, 20.73], [-1.6, 2.77, 22.69], [0.0, 0.0, 22.69], [1.6, 2.77, 22.69], [3.2, 0.0, 22.69], [1.6, 0.92, 23.34], [0.0, 3.7, 23.34], [4.8, 0.92, 23.34], [3.2, 3.7, 23.34], [-0.0, 3.72, 25.3], [1.62, 0.91, 25.3], [3.2, 3.7, 25.33], [4.78, 0.91, 25.3], [3.2, 1.85, 26.01], [1.6, 4.62, 26.01], [-0.0, 1.85, 25.81], [-1.6, 4.62, 26.01], [1.55, 4.65, 28.03], [3.2, 1.79, 28.03], [-1.55, 4.65, 28.03], [-0.0, 1.85, 27.65], [-1.52, 2.72, 28.58], [-0.0, 0.09, 28.58], [1.52, 2.72, 28.58], [-0.0, 5.54, 28.76], [-0.0, 1.85, 29.62], [-0.01, 5.55, 53.17], [1.59, 4.63, 51.62], [-0.01, 5.55, 50.07], [3.19, 1.85, 47.04], [4.79, 0.92, 45.49], [3.19, 1.85, 43.94], [4.79, 0.92, 40.83], [-0.01, 5.55, 39.28], [4.79, 0.92, 37.73], [-1.6, 4.63, 34.67], [-0.01, 3.72, 33.11], [-1.62, 4.62, 31.56], [3.19, 5.55, 53.17], [-1.61, 4.63, 51.62], [3.19, 5.55, 50.07], [-0.01, 1.85, 47.04], [1.59, 0.92, 45.49], [-0.01, 1.85, 43.94], [1.59, 0.92, 40.83], [3.19, 5.55, 39.28], [1.59, 0.92, 37.73], [1.58, 4.63, 34.67], [3.19, 3.7, 33.15], [1.6, 4.62, 31.56], [1.59, 2.78, 53.17], [3.19, 1.86, 51.62], [1.59, 2.78, 50.07], [1.59, 4.62, 47.04], [3.19, 3.7, 45.49], [1.59, 4.62, 43.94], [3.19, 3.7, 40.83], [1.59, 2.77, 39.28], [3.19, 3.7, 37.73], [-0.01, 1.85, 34.63], [1.61, 0.91, 33.11], [-0.01, 1.85, 31.59], [4.79, 2.78, 53.17], [-0.01, 1.86, 51.62], [4.79, 2.78, 50.07], [-1.61, 4.62, 47.04], [-0.01, 3.7, 45.49], [-1.61, 4.62, 43.94], [-0.01, 3.7, 40.83], [4.79, 2.77, 39.28], [-0.01, 3.7, 37.73], [3.19, 1.84, 34.67], [4.77, 0.91, 33.11], [3.19, 1.86, 31.56]], "largest_force_eV_per_A": 0.076}, "notes_on_the_results": {"warnings": ["The slab of BP carries a field, by which its levels are put 0.43 eV higher at the interface than in its middle. The values are less sure for that.", "Alone, the slab of BP has states deep in its gap, as a face that isn't fully reconstructed does. Its bare levels, the dipole and the work may therefore be far from a real surface's, and so may the line-up where the crystals hardly bond.", "The joined cell has next to no gap in r²SCAN, so the offsets depend on how the states there are filled.", "The joined cell has rearranged, moving an atom of B in BP by 2.1 Å and an atom of Mo in MoS₂ by 1.9 Å, and another search could end elsewhere.", "Alone, the slab of BP has rearranged, moving an atom of B by 2.2 Å. Its bare levels are that slab's, and the work is measured against it."]}, "run_times": ["structure search with the learned potential PET-MAD and D3 (120 atoms): 225 s on 16 vCPUs (Intel Xeon).", "r²SCAN+rVV10 potentials and edges of a bulk crystal in our DFT code, 2 runs (2 to 3 atoms): 6 to 9 s each on 16 vCPUs (AMD EPYC, Intel Xeon).", "HSE06 band edges of a bulk crystal in our DFT code, 2 runs (2 to 3 atoms): 7 to 17 s each on 16 vCPUs (AMD EPYC, Intel Xeon).", "r²SCAN+rVV10 relaxation of a slab in our DFT code, 5 runs (48 to 120 atoms): 34 to 676 s each on 16 vCPUs (AMD EPYC, Intel Xeon).", "r²SCAN+rVV10 single point of a slab in our DFT code, 5 runs (48 to 120 atoms): 20 to 128 s each on 16 vCPUs (AMD EPYC)."]}